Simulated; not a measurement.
{"material": "amorphous Si₅₉Al₂₁Ta₂₀ oxide", "family": "silicate, aluminate and oxynitride glasses", "design": {"Al": 21, "Mg": 0, "Sr": 0, "La": 0, "Y": 0, "Sc": 0, "Ta": 20, "Ti": 0, "nitrogen": 0}, "nominal_atomic_percent": {"Si": 19.7, "Al": 7.01, "Ta": 6.68, "O": 66.61}, "method": "One small cell of this glass, which a learned potential quenched from the melt. r²SCAN in the DFT code relaxed the atoms without spin, in a cell whose volume the potential had set, and HSE06 was run on the result. A gap lies between a cell's highest filled and lowest empty levels at Γ, so tail and defect states count. The formation energy is from the elements' crystals and O₂ and N₂ molecules, with no correction. The quench is many orders of magnitude faster than any real melt's, and the glass has no hydrogen or pores, so a deposited film may be denser or lighter. This composition may crystallise or unmix when it is really melted.", "check_against_measurements": "None of these values has been checked against measurements.", "atoms_in_the_cell": {"Al": 7, "O": 55, "Si": 16, "Ta": 5}, "shows_crystalline_order": false, "formation_energy_ev_per_atom": -2.948, "r2scan_gap_ev": 3.626, "hse06_gap_ev": 4.826, "relaxation": {"converged": true, "steps": 7, "energy_change_ev": -0.193, "largest_force_left_ev_per_angstrom": 0.066}, "structure_from_the_learned_potential": {"cubic_cell_side_angstrom": 10.795, "positions_angstrom": {"Al": [[2.932, 8.444, 3.494], [7.811, 5.616, 2.596], [7.498, 8.623, 8.209], [9.403, 5.919, 4.777], [5.667, 1.728, 10.326], [1.503, 1.603, 8.916], [10.519, 9.709, 8.824]], "O": [[6.633, 4.366, 2.48], [10.108, 6.781, 6.395], [1.333, 8.862, 2.983], [5.625, 2.724, 4.253], [4.063, 9.211, 10.164], [10.011, 7.637, 4.134], [9.726, 9.209, 2.017], [6.817, 5.331, 6.677], [4.461, 2.355, 6.535], [0.391, 8.069, 8.798], [2.881, 6.949, 4.458], [9.089, 9.431, 7.754], [8.477, 4.039, 8.173], [5.416, 7.153, 0.243], [6.024, 9.483, 8.305], [5.669, 1.306, 1.173], [7.752, 6.411, 4.221], [0.473, 4.264, 0.924], [3.902, 4.068, 2.827], [8.116, 0.35, 1.276], [9.901, 10.188, 10.331], [3.1, 9.589, 4.847], [3.891, 8.483, 2.027], [10.631, 0.885, 1.506], [8.233, 9.869, 4.93], [9.029, 4.218, 10.602], [1.342, 4.884, 3.268], [6.106, 9.512, 0.971], [6.421, 10.704, 3.251], [2.548, 3.474, 5.092], [2.172, 1.073, 5.846], [0.264, 2.679, 9.857], [5.938, 8.587, 4.794], [6.914, 2.705, 9.802], [5.327, 5.454, 4.447], [0.312, 5.3, 9.106], [3.487, 10.027, 7.703], [2.185, 2.719, 7.793], [0.203, 6.834, 1.777], [1.92, 2.486, 2.602], [9.557, 5.108, 3.006], [7.655, 7.806, 6.605], [0.921, 0.084, 8.252], [7.71, 7.671, 9.607], [6.751, 5.285, 9.922], [7.135, 2.702, 6.383], [4.78, 0.809, 9.254], [6.039, 0.426, 5.682], [2.152, 5.639, 6.853], [2.038, 7.972, 6.798], [4.537, 6.939, 6.532], [2.237, 1.375, 10.586], [9.089, 4.428, 5.628], [0.226, 9.638, 5.932], [7.821, 6.604, 1.215]], "Si": [[0.197, 5.309, 2.245], [7.72, 4.056, 9.611], [10.557, 4.22, 10.148], [6.599, 10.06, 4.694], [4.788, 8.582, 0.708], [4.635, 10.048, 8.861], [6.953, 6.732, 10.666], [9.554, 10.484, 1.046], [5.818, 2.041, 5.713], [2.848, 2.467, 6.35], [2.999, 6.83, 6.042], [10.739, 8.178, 2.723], [2.484, 3.749, 3.52], [6.566, 0.079, 1.681], [7.898, 4.119, 6.652], [5.405, 4.145, 3.481]], "Ta": [[2.168, 10.046, 6.362], [6.202, 6.773, 5.543], [9.395, 8.754, 5.871], [1.084, 2.112, 0.986], [0.698, 6.619, 7.701]]}}, "structure_relaxed_by_dft": {"cubic_cell_side_angstrom": 10.795, "positions_angstrom": {"Al": [[2.933, 8.404, 3.469], [7.788, 5.629, 2.598], [7.513, 8.614, 8.211], [9.374, 5.924, 4.782], [5.707, 1.693, 10.287], [1.505, 1.601, 8.917], [10.542, 9.71, 8.823]], "O": [[6.596, 4.395, 2.449], [10.127, 6.795, 6.434], [1.324, 8.857, 2.988], [5.627, 2.78, 4.279], [4.042, 9.185, 10.153], [10.008, 7.629, 4.153], [9.716, 9.174, 2.015], [6.831, 5.351, 6.642], [4.487, 2.37, 6.572], [0.421, 8.076, 8.791], [2.856, 6.927, 4.456], [9.107, 9.432, 7.754], [8.491, 4.094, 8.172], [5.452, 7.17, 0.257], [6.045, 9.484, 8.335], [5.712, 1.355, 1.148], [7.726, 6.396, 4.228], [0.431, 4.242, 0.94], [3.893, 4.092, 2.834], [8.117, 0.331, 1.258], [9.908, 10.172, 10.334], [3.093, 9.526, 4.863], [3.909, 8.471, 2.025], [10.61, 0.877, 1.521], [8.239, 9.927, 4.938], [9.0, 4.162, 10.599], [1.327, 4.855, 3.291], [6.089, 9.551, 0.913], [6.409, 10.711, 3.231], [2.577, 3.439, 5.096], [2.236, 1.047, 5.877], [0.292, 2.682, 9.883], [5.944, 8.613, 4.797], [6.886, 2.718, 9.71], [5.312, 5.501, 4.422], [0.289, 5.284, 9.121], [3.515, 10.0, 7.671], [2.211, 2.718, 7.814], [0.219, 6.809, 1.805], [1.931, 2.484, 2.582], [9.54, 5.098, 3.03], [7.666, 7.836, 6.587], [0.92, 0.1, 8.254], [7.749, 7.682, 9.616], [6.755, 5.303, 9.927], [7.15, 2.725, 6.403], [4.752, 0.791, 9.255], [6.045, 0.462, 5.663], [2.12, 5.628, 6.824], [2.01, 7.956, 6.811], [4.515, 6.95, 6.532], [2.198, 1.34, 10.609], [9.116, 4.434, 5.642], [0.217, 9.647, 5.908], [7.866, 6.604, 1.21]], "Si": [[0.173, 5.279, 2.267], [7.7, 4.071, 9.588], [10.527, 4.202, 10.147], [6.593, 10.085, 4.682], [4.79, 8.584, 0.693], [4.63, 10.02, 8.864], [6.977, 6.748, 10.668], [9.552, 10.449, 1.047], [5.836, 2.075, 5.723], [2.882, 2.449, 6.372], [2.975, 6.822, 6.044], [10.742, 8.156, 2.734], [2.487, 3.733, 3.525], [6.561, 0.093, 1.662], [7.911, 4.139, 6.655], [5.398, 4.175, 3.478]], "Ta": [[2.175, 10.021, 6.352], [6.166, 6.777, 5.552], [9.373, 8.789, 5.872], [1.047, 2.11, 0.985], [0.697, 6.611, 7.722]]}}, "run_times": ["a learned potential's quench at 7 K/ps in LAMMPS, 4 melts to a run, 4 runs (398 to 401 atoms): 2,603 to 5,820 s each on 4 vCPUs (AMD EPYC, Intel Xeon).", "a learned potential's quench of 6 small cells in LAMMPS (78 atoms): 349 s on 4 vCPUs (AMD EPYC).", "r²SCAN relaxation, 6 runs (78 to 83 atoms): 34 to 67 s each on 16 vCPUs (AMD EPYC, Intel Xeon).", "r²SCAN single point, 6 runs (78 to 83 atoms): 6 to 12 s each on 16 vCPUs (AMD EPYC, Intel Xeon).", "HSE06 single point, 6 runs (78 to 83 atoms): 13 to 35 s each on 16 vCPUs (AMD EPYC, Intel Xeon)."]}